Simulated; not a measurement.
{"formula": "Bi3Sb2", "space_group": "Cm", "property": "plasma frequency and Fermi velocity", "method": {"name": "r²SCAN+rVV10", "program": "The DFT code and BoltzTraP2 26.3.1", "known_error": "In our tests on 28 metals, its plasma frequencies missed the measured ones by 13% in the median and were mostly too high, most of all in the magnets Fe and FeSn, at 1.7 and 2.6 times the measured."}, "notes": ["BoltzTraP2 interpolated the bands from 10352 irreducible k-points. The sums over the Fermi surface are at 300 K, without spin–orbit coupling. The plasma frequency is Drude's, unscreened. All electrons are taken to have one mean free path λ, which isn't calculated. Correlations that make electrons heavier are left out."], "caution": "Some of these results are doubtful; see the notes after them.", "structure": {"cell": {"a": 8.265, "b": 4.449, "c": 18.411, "beta": 95.87}, "sites": [["Bi", "2a", 0, 0, 0], ["Bi", "2a", 0.0591, 0, 0.2953], ["Bi", "2a", 0.2017, 0, 0.6035], ["Bi", "2a", 0.4008, 0, 0.1979], ["Bi", "2a", 0.6004, 0, 0.8018], ["Bi", "2a", 0.8042, 0, 0.4056], ["Sb", "2a", 0.2524, 0, 0.8945], ["Sb", "2a", 0.4552, 0, 0.4982], ["Sb", "2a", 0.6528, 0, 0.0927], ["Sb", "2a", 0.8531, 0, 0.6963]], "relaxed_in": "r²SCAN+rVV10", "starting_structure": "a guess, made by putting other elements into another crystal's structure, and relaxing or resizing it with learned potentials"}, "values": {"plasma_frequency_eV": 0.73, "rms_fermi_velocity_1e5_m_per_s": 4.36, "resistivity_times_mean_free_path_1e-16_ohm_m2": 439, "lowest_plasma_frequency_eV": 0.67, "highest_plasma_frequency_eV": 0.81, "resistivity_times_mean_free_path_along_best_axis_1e-16_ohm_m2": 349, "resistivity_times_mean_free_path_along_worst_axis_1e-16_ohm_m2": 523}, "ground_state": {"method": "r²SCAN+rVV10", "program": "dft", "energy_above_hull_meV_per_atom": 6, "magnetic_order": "none"}, "notes_on_the_results": {"notes": ["The plasma frequency is 0.81 eV at 18° from the normal to the bc plane, 0.70 along b and 0.67 at 18° from c, with a root mean square of 0.73. On their own k-mesh, these sums have 0.036 states per eV and atom at the Fermi level.", "The resistivity times λ is 349 × 10⁻¹⁶ Ω m² at 18° from the normal to the bc plane, 487 along b and 523 at 18° from c, with a harmonic mean of 439.", "In this method it has few carriers, whose number rests on a slight overlap of the bands, so these figures are only rough.", "The remaining notes are on the crystal's structure and ground state.", "The ground state's bands, in r²SCAN+rVV10, touch or overlap only slightly, and that functional can close a real gap."]}, "run_times": {"this_property": ["r²SCAN+rVV10 single point with band energies, 16 runs (10 atoms, 80 k-points): from 18 s (bands at 69 k-points) to 2.6 min (bands at 1,859 k-points) on 16 vCPUs (AMD EPYC), summing to 22 min.", "BoltzTraP2, band interpolation and Boltzmann transport, 4 runs (10 atoms, 5 bands): from 3 s (69 irreducible k-points) to 10 s (1,241 irreducible k-points) on 4 vCPUs (AMD EPYC), summing to 23 s.", "BoltzTraP2, band interpolation and Boltzmann transport, 2 runs (10 atoms, 5 bands): 33 s (3,719 irreducible k-points) and 5.0 min (10,352 irreducible k-points) on 32 vCPUs (AMD EPYC).", "Together these used 8.9 vCPU-hours."]}}